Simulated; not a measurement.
{"material": "F-43m ZnSe(100) on Cmcm AgCuS(010)", "family": "junctions of semiconductors and insulators", "design": {"substrate": "AgCuS", "film": "ZnSe", "fit": 1}, "method": "One abrupt interface between two stoichiometric slabs in vacuum, at 0 K, with the film strained to the substrate. Indices are on the axes of each space group's standard setting. Each crystal was relaxed beforehand in r²SCAN+rVV10 in VASP. The learned potential PET-MAD ranked its faces and endings, and with D3 chose the arrangement, and but for magnetic metals and some other magnets set the film's thinning and inner displacements and each slab's far face, which DFT holds as they are. r²SCAN+rVV10 in our DFT code (PAW, 480 eV, dipole correction) relaxed up to 6 Å on each side of the interface, and the same atoms of each slab alone, for up to three pairs of endings. The values are those of the pair with the highest work of separation less the cost of its two cuts, which is the potential's less what the bare slabs gain in DFT. Band edges are those of the unstrained bulk crystals in HSE06, plus any spin–orbit shift from r²SCAN in VASP, lined up by the atoms' potentials in each slab's middle, and followed to the interface along any field there.", "check_against_measurements": {"summary": "The valence offsets were compared with published measurements on 103 pairs, whatever face was measured, and the conduction offsets on 40, many of them derived from measured gaps. They were 0.91 and 0.93 eV off (root mean square). Half of the valence offsets were within 0.38 eV, but 19 missed by over 1 eV, and the worst by 3.9 eV. Sorted afterwards, those with a face that is said to be made neutral by a partly filled plane, or with a warning of a field, did no better than predicting no change, and those with a gap of over 6 eV were about 1.2 eV off. The work and the dipole are unchecked. About a fifth of the library was added after this comparison: most of its magnets, ordered alloys and semimetals, every crystal of over 24 atoms, and those with Pr, Nd or a noble gas.", "properties": {"valence offset": {"bar": "missed, with a mean error in a change of 0.92 eV, against a bar of 0.35 and 1.76 for predicting no change", "least_change_taken_as_resolved": "0.95 eV"}, "conduction offset": {"bar": "missed, with a mean error in a change of 0.70 eV, against a bar of 0.35 and 1.42 for predicting no change", "least_change_taken_as_resolved": "0.95 eV"}}}, "known_limit": "Our DFT code often warns that a k-mesh, which is shifted off Γ, lacks the crystal's symmetry. For 107 bulk crystals with that warning, the HSE06 gaps were within 0.1 eV of VASP's. Its effect on the slabs is untested.", "warnings": ["Nothing tests how far the two crystals would react in time, or whether this interface could be grown. Other faces, endings or oxygen contents can give very different values."], "caution": "Some of these results are doubtful; see the notes after them.", "substrate": {"formula": "AgCuS", "space_group": "Cmcm", "lattice_lengths_A": [3.934, 6.718, 8.112], "face": "(010)", "cells_in_the_ending": 1, "outer_planes_before_relaxing": "S, Ag₂Cu at 1.3 Å, Cu at 1.6 Å, S at 2.7 Å", "on_the_relaxed_bare_face": "each element's outermost atom lies at a depth of 0.0 Å for S, 1.0 Å for Cu and 1.3 Å for Ag", "hse06_gap_eV": 1.13, "r2scan_rvv10_gap_without_spin_orbit_coupling_eV": 0.47, "spin_orbit_coupling_included": true, "bare_ionisation_energy_eV": 5.86, "bare_electron_affinity_eV": 4.73}, "film": {"formula": "ZnSe", "space_group": "F-43m", "lattice_lengths_A": [5.645, 5.645, 5.645], "face": "(100)", "cells_in_the_ending": 2, "outer_planes_before_relaxing": "Se, Zn₂ at 1.4 Å, Se₂ at 2.8 Å", "on_the_relaxed_bare_face": "each element's outermost atom lies at a depth of 0.0 Å for Se and 1.8 Å for Zn", "note": "The lattice lengths are the unstrained crystal's, and the bare levels the strained film's.", "hse06_gap_eV": 2.34, "r2scan_rvv10_gap_without_spin_orbit_coupling_eV": 1.87, "spin_orbit_coupling_included": true, "bare_ionisation_energy_eV": 7.22, "bare_electron_affinity_eV": 4.88}, "fit": "4 cells of ZnSe(100) on 2 of AgCuS(010), with [01-1] along [100], in 63.8 Å² and 140 atoms; the film is strained by +1.6% and −1.4% in the plane and −0.1% along its normal", "values": {"valence_offset_eV": -1.57, "conduction_offset_eV": -0.36, "work_of_separation_J_per_m2": 1.15, "shortest_distance_across_A": 2.23, "interface_dipole_eV": -0.21, "alignment": "staggered (type II), with the lower conduction edge in ZnSe and the higher valence edge in AgCuS"}, "standard_errors": {"valence_offset_eV": 0.2, "conduction_offset_eV": 0.2, "interface_dipole_eV": 0.2}, "definitions": {"valence_offset_eV": "The film's valence edge less the substrate's.", "conduction_offset_eV": "The film's conduction edge less the substrate's.", "work_of_separation_J_per_m2": "The energy to part the interface into two relaxed slabs, with the film still strained.", "shortest_distance_across_A": "The shortest distance between an atom of the substrate and one of the film.", "interface_dipole_eV": "How far joining raises the film's levels against the substrate's, from where a common vacuum level puts them.", "standard_errors": "Rough allowances for tied endings, a field in a slab, charge in r²SCAN's bands or a semimetal's gap on the k-mesh. They aren't statistical, and leave out the method's own error."}, "search": ["the learned potential PET-MAD, with D3's dispersion, relaxed 32 placings of 2 pairs of endings, and has a work of separation of 1.17 J/m² for this one", "AgCuS ends, before relaxing and in one cell of its face, in S, Ag₂Cu at 1.3 Å, Cu at 1.6 Å, S at 2.7 Å", "ZnSe(100) is made neutral by a partly filled outer plane, and ends, before relaxing and in 2 cells of its face, in Se, Zn₂ at 1.4 Å, Se₂ at 2.8 Å"], "other_endings": ["in the same DFT with ZnSe ending in Zn, Se₂ at 1.4 Å, Zn₂ at 2.8 Å, which ranks 0.50 J/m² behind: valence offset +0.25 eV, conduction offset +1.46 eV, dipole +0.25 eV and work of separation 0.37 J/m², with a bare ionisation energy of 5.86 eV for ZnSe and Zn–S nearest across (its joined cell's furthest atom, of Zn, moved 1.33 Å; less sure, for a rearranged joined cell and a rearranged bare slab)"], "bonding": "shortest distance across 2.23 Å (Zn–S, the film's atom first); contacts within 1.17 times their covalent radii and 0.7 Å of both atoms' shortest: Zn–S 3.1 per nm² at 2.23 Å, Se–Cu 3.1 per nm² at 2.38 Å", "structure": {"cell_A": [[7.868, 0.0, 0.0], [0.0, 8.112, 0.0], [0.0, 0.0, 57.6]], "symbols": "S Cu Ag Ag Cu S S Cu Ag Ag Cu S S Cu Ag Ag Cu S S Cu Ag Ag Cu S S Cu Ag Ag Cu S S Cu Ag Ag Cu S S Cu Ag Ag Cu S S Cu Ag Ag Cu S S Cu Ag Ag Cu S S Cu Ag Ag Cu S S Cu Ag Ag Cu S S Cu Ag Ag Cu S S Cu Ag Ag Cu S S Cu Ag Ag Cu S Se Zn Zn Se Se Zn Zn Se Se Zn Zn Se Se Zn Zn Se Se Zn Zn Se Se Zn Zn Se Se Zn Zn Se Se Zn Zn Se Se Zn Zn Se Se Zn Zn Se Se Zn Zn Se Se Zn Zn Se Se Zn Zn Se Se Zn Zn Se", "substrate_atoms": 84, "positions_from_the_learned_potential_A": [[0.01, 6.08, 7.02], [1.98, 6.08, 8.08], [0.01, 4.11, 8.44], [0.01, 8.04, 8.45], [1.97, 2.01, 8.97], [3.94, 2.03, 9.73], [1.97, 6.08, 10.42], [3.94, 6.08, 11.5], [1.97, 4.08, 11.83], [1.97, 8.08, 11.84], [3.93, 2.02, 12.05], [1.97, 2.03, 13.14], [3.93, 6.08, 13.78], [1.97, 6.08, 14.87], [0.0, 4.06, 15.14], [0.0, 0.0, 15.14], [1.97, 2.03, 15.42], [0.0, 2.03, 16.5], [1.97, 6.08, 17.14], [0.0, 6.08, 18.23], [1.97, 4.06, 18.5], [1.97, 0.0, 18.5], [0.0, 2.03, 18.78], [1.97, 2.03, 19.86], [0.0, 6.08, 20.5], [1.97, 6.08, 21.58], [0.0, 4.06, 21.86], [0.0, 0.0, 21.86], [1.97, 2.03, 22.14], [0.0, 2.03, 23.22], [1.97, 6.08, 23.86], [0.0, 6.1, 24.9], [1.95, 4.07, 25.27], [1.97, 8.1, 25.3], [7.86, 2.02, 25.51], [1.96, 2.04, 26.63], [7.84, 6.16, 27.14], [1.94, 6.11, 28.15], [7.75, 4.24, 28.71], [0.04, 8.0, 28.94], [1.96, 2.1, 28.88], [7.86, 2.14, 29.96], [3.95, 6.08, 7.02], [5.91, 6.08, 8.08], [3.95, 4.11, 8.44], [3.94, 8.04, 8.45], [5.91, 2.01, 8.97], [0.0, 2.03, 9.73], [5.91, 6.08, 10.42], [0.01, 6.08, 11.5], [5.91, 4.08, 11.83], [5.9, 8.08, 11.84], [7.87, 2.02, 12.05], [5.9, 2.03, 13.14], [7.87, 6.08, 13.78], [5.9, 6.08, 14.87], [3.93, 4.06, 15.14], [3.93, 0.0, 15.14], [5.9, 2.03, 15.42], [3.93, 2.03, 16.5], [5.9, 6.08, 17.14], [3.93, 6.08, 18.23], [5.9, 4.06, 18.5], [5.9, 0.0, 18.5], [3.93, 2.03, 18.78], [5.9, 2.03, 19.86], [3.93, 6.08, 20.5], [5.9, 6.08, 21.58], [3.93, 4.06, 21.86], [3.93, 0.0, 21.86], [5.9, 2.03, 22.14], [3.93, 2.03, 23.22], [5.9, 6.08, 23.86], [3.94, 6.08, 24.9], [5.91, 4.07, 25.26], [5.88, 8.11, 25.26], [3.92, 2.04, 25.51], [5.89, 2.03, 26.63], [3.91, 6.16, 27.14], [5.88, 6.27, 28.15], [3.99, 4.23, 28.7], [3.83, 8.01, 28.93], [5.9, 2.03, 28.87], [3.93, 2.14, 29.97], [3.87, 0.17, 50.58], [7.81, 5.74, 48.87], [3.88, 6.77, 48.86], [1.91, 6.26, 47.52], [5.85, 6.26, 47.52], [1.89, 0.18, 46.12], [1.94, 4.23, 46.12], [3.88, 0.17, 44.69], [3.88, 4.23, 44.69], [7.81, 6.26, 43.3], [3.88, 6.26, 43.3], [1.91, 6.26, 41.87], [5.85, 6.26, 41.87], [5.85, 4.23, 40.48], [5.85, 0.17, 40.48], [3.88, 0.17, 39.05], [3.88, 4.23, 39.05], [7.81, 6.26, 37.66], [3.88, 6.26, 37.66], [1.91, 6.26, 36.21], [5.85, 6.26, 36.21], [5.85, 4.22, 34.86], [5.85, 0.18, 34.86], [3.88, 0.15, 33.39], [3.88, 4.27, 33.4], [3.9, 2.21, 32.2], [3.89, 6.27, 31.89], [5.85, 6.19, 30.53], [7.8, 4.23, 50.58], [3.88, 1.69, 48.87], [7.81, 2.72, 48.86], [5.84, 2.21, 47.52], [1.91, 2.2, 47.52], [5.83, 4.23, 46.12], [5.87, 0.18, 46.12], [7.81, 4.23, 44.69], [7.81, 0.17, 44.69], [3.88, 2.2, 43.3], [7.81, 2.2, 43.3], [5.85, 2.2, 41.87], [1.91, 2.2, 41.87], [1.91, 0.17, 40.48], [1.91, 4.23, 40.48], [7.81, 4.23, 39.05], [7.81, 0.17, 39.05], [3.88, 2.2, 37.66], [7.81, 2.2, 37.66], [5.85, 2.2, 36.22], [1.91, 2.2, 36.22], [1.92, 0.18, 34.86], [1.91, 4.22, 34.86], [7.82, 4.27, 33.4], [7.82, 0.15, 33.39], [7.82, 6.28, 31.89], [7.83, 2.22, 32.2], [1.92, 6.19, 30.54]], "relaxed_positions_A": [[0.01, 6.08, 7.02], [1.98, 6.08, 8.08], [0.01, 4.11, 8.44], [0.01, 8.04, 8.45], [1.97, 2.01, 8.97], [3.94, 2.03, 9.73], [1.97, 6.08, 10.42], [3.94, 6.08, 11.5], [1.97, 4.08, 11.83], [1.97, 8.08, 11.84], [3.93, 2.02, 12.05], [1.97, 2.03, 13.14], [3.93, 6.08, 13.78], [1.97, 6.08, 14.87], [0.0, 4.06, 15.14], [0.0, 0.0, 15.14], [1.97, 2.03, 15.42], [0.0, 2.03, 16.5], [1.97, 6.08, 17.14], [0.0, 6.08, 18.23], [1.97, 4.06, 18.5], [1.97, 0.0, 18.5], [0.0, 2.03, 18.78], [1.97, 2.03, 19.86], [0.0, 6.08, 20.5], [1.97, 6.08, 21.58], [0.0, 4.06, 21.86], [0.0, 0.0, 21.86], [1.97, 2.03, 22.14], [0.0, 2.03, 23.22], [1.97, 6.08, 23.86], [0.0, 6.11, 24.9], [1.96, 4.09, 25.28], [1.96, 8.1, 25.27], [7.86, 2.04, 25.49], [1.96, 2.04, 26.61], [7.85, 6.18, 27.16], [1.95, 6.12, 28.18], [7.79, 4.22, 28.65], [0.04, 8.04, 28.86], [1.97, 2.11, 28.84], [7.86, 2.14, 29.96], [3.95, 6.08, 7.02], [5.91, 6.08, 8.08], [3.95, 4.11, 8.44], [3.94, 8.04, 8.45], [5.91, 2.01, 8.97], [0.0, 2.03, 9.73], [5.91, 6.08, 10.42], [0.01, 6.08, 11.5], [5.91, 4.08, 11.83], [5.9, 8.08, 11.84], [7.87, 2.02, 12.05], [5.9, 2.03, 13.14], [7.87, 6.08, 13.78], [5.9, 6.08, 14.87], [3.93, 4.06, 15.14], [3.93, 0.0, 15.14], [5.9, 2.03, 15.42], [3.93, 2.03, 16.5], [5.9, 6.08, 17.14], [3.93, 6.08, 18.23], [5.9, 4.06, 18.5], [5.9, 0.0, 18.5], [3.93, 2.03, 18.78], [5.9, 2.03, 19.86], [3.93, 6.08, 20.5], [5.9, 6.08, 21.58], [3.93, 4.06, 21.86], [3.93, 0.0, 21.86], [5.9, 2.03, 22.14], [3.93, 2.03, 23.22], [5.9, 6.08, 23.86], [3.93, 6.1, 24.9], [5.9, 4.08, 25.27], [5.89, 8.11, 25.26], [3.92, 2.04, 25.49], [5.89, 2.03, 26.61], [3.92, 6.18, 27.16], [5.88, 6.23, 28.19], [3.98, 4.21, 28.65], [3.86, 8.04, 28.86], [5.9, 2.05, 28.84], [3.93, 2.14, 29.96], [3.87, 0.16, 50.6], [7.82, 5.74, 48.89], [3.88, 6.77, 48.88], [1.91, 6.26, 47.54], [5.85, 6.25, 47.55], [1.9, 0.17, 46.14], [1.94, 4.23, 46.15], [3.89, 0.17, 44.71], [3.89, 4.22, 44.71], [7.82, 6.25, 43.33], [3.89, 6.25, 43.33], [1.92, 6.25, 41.89], [5.85, 6.25, 41.89], [5.85, 4.22, 40.51], [5.85, 0.17, 40.51], [3.89, 0.17, 39.07], [3.89, 4.22, 39.07], [7.82, 6.25, 37.69], [3.89, 6.25, 37.69], [1.92, 6.25, 36.24], [5.85, 6.25, 36.24], [5.85, 4.21, 34.87], [5.85, 0.18, 34.87], [3.89, 0.15, 33.41], [3.88, 4.26, 33.42], [3.9, 2.21, 32.19], [3.89, 6.27, 31.88], [5.86, 6.16, 30.56], [7.81, 4.22, 50.6], [3.89, 1.68, 48.89], [7.82, 2.71, 48.88], [5.85, 2.2, 47.54], [1.92, 2.2, 47.55], [5.83, 4.23, 46.14], [5.88, 0.17, 46.15], [7.82, 4.22, 44.71], [7.82, 0.17, 44.71], [3.89, 2.2, 43.33], [7.82, 2.2, 43.33], [5.85, 2.2, 41.89], [1.92, 2.2, 41.89], [1.92, 0.17, 40.51], [1.92, 4.22, 40.51], [7.82, 4.22, 39.07], [7.82, 0.17, 39.07], [3.89, 2.2, 37.69], [7.82, 2.2, 37.69], [5.85, 2.19, 36.25], [1.92, 2.19, 36.25], [1.92, 0.18, 34.87], [1.92, 4.21, 34.87], [7.82, 4.26, 33.42], [7.82, 0.15, 33.41], [7.83, 6.27, 31.88], [7.83, 2.22, 32.19], [1.93, 6.19, 30.56]], "largest_force_eV_per_A": 0.019}, "notes_on_the_results": {"warnings": ["ZnSe's bare levels, and so the dipole, are those of its partly filled plane, and may be far from a real surface's. So may the line-up, where the crystals hardly bond.", "In r²SCAN's narrower gaps the two crystals' bands overlap, so charge that passes between them may make the offsets too small.", "The joined cell has rearranged, moving an atom of Se in ZnSe by 4.0 Å, and another search could end elsewhere.", "Alone, the slab of AgCuS has rearranged, moving an atom of Cu by 2.0 Å. Its bare levels are that slab's, and the work is measured against it."]}, "run_times": ["structure search with the learned potential PET-MAD and D3 (140 atoms): 305 s on 16 vCPUs (AMD EPYC).", "r²SCAN+rVV10 potentials and edges of a bulk crystal in our DFT code, 2 runs (2 to 6 atoms): 5 to 9 s each on 16 vCPUs (AMD EPYC, Intel Xeon).", "HSE06 band edges of a bulk crystal in our DFT code, 2 runs (2 to 6 atoms): 6 to 13 s each on 16 vCPUs (AMD EPYC).", "r²SCAN+rVV10 relaxation of a slab in our DFT code, 5 runs (56 to 140 atoms): 70 to 403 s each on 16 vCPUs (Intel Xeon).", "r²SCAN+rVV10 single point of a slab in our DFT code, 5 runs (56 to 140 atoms): 81 to 622 s each on 16 vCPUs (Intel Xeon)."]}